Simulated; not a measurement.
{"formula": "La3AuSiSe7", "space_group": "P6_3", "property": "band gap", "method": {"name": "HSE06, without phonons or spin–orbit coupling, but for the values that name the coupling", "program": "dft", "known_error": "In our tests on 150 semiconductors to which it gave 1 to 4 eV, HSE06 missed the measured gap by 0.3 eV on average, and was up to about 1 eV too narrow in ionic ones."}, "notes": ["HSE06's band edges were sought on its k-mesh, at points where the ground state's bands lie at or near their edges, and where its own levels pointed to a narrower gap. So a place that symmetry doesn't fix is usually taken from those bands, and is only rough.", "The change that spin–orbit coupling makes to the gap is from HSE06 made self-consistent with it.", "In our tests on 16 gaps under 4 eV, HSE06 with the coupling was 0.2 eV narrower than measured on average, and it can be 1 eV narrower in an ionic crystal.", "Coordinates of k are in the reciprocal axes of the conventional cell."], "structure": {"cell": {"a": 10.784, "c": 6.115}, "sites": [["La", "6c", 0.1262, 0.3567, 0], ["Au", "2a", 0, 0, 0.4749], ["Si", "2b", "1/3", "2/3", 0.5894], ["Se", "2b", "1/3", "2/3", 0.2213], ["Se", "6c", 0.0935, 0.2671, 0.4873], ["Se", "6c", 0.1098, 0.5851, 0.7333]], "relaxed_in": "r²SCAN+rVV10", "starting_structure": "a guess, made by putting other elements into another crystal's structure, and relaxing or resizing it with learned potentials"}, "values": {"band_gap_eV": 2.21, "gap_type": "indirect", "valence_top_at": "near k = (0, 0, 0.25)", "conduction_bottom_at": "K", "least_direct_gap_eV": 2.42, "least_direct_gap_at": "near k = (0.33, 0.25, 0)", "band_gap_with_spin_orbit_eV": 2.11, "least_direct_gap_with_spin_orbit_eV": 2.38}, "ground_state": {"method": "r²SCAN+rVV10", "program": "dft", "energy_above_hull_meV_per_atom": 0, "band_gap_eV": 1.79, "band_gap_with_spin_orbit_eV": 1.72, "magnetic_order": "none"}, "run_times": {"this_property": ["HSE06 single point with band energies (24 atoms, 36 k-points, bands at 5 k-points): 2.7 min on 32 vCPUs (Intel Xeon).", "HSE06 single point with band energies (24 atoms, 12 k-points, bands at 3 k-points): 1.9 min on 16 vCPUs (Intel Xeon).", "HSE06+SOC single point with band energies (24 atoms, 12 k-points, bands at 3 k-points): 19 min on 32 vCPUs (Intel Xeon).", "Together these used 12 vCPU-hours."]}}